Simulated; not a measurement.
{"property": "local vibrational modes of a defect", "host": "zinc-blende GaP", "formula": "GaP", "defect": "Si on a site of Ga paired with a vacancy of Ga", "symbol": "Si_Ga–v_Ga", "charge": "0", "space_group_of_the_host": "F-43m", "series": ["Local modes of Si on a site of Ga paired with another defect, in zinc-blende GaP", "Local modes of Si_Ga–v_Ga in zinc-blende GaP, by charge", "Local modes of Si_Ga–v_Ga(0) across hosts"], "method": "Every value is calculated by DFT, and not measured, in the plane-wave PAW program VASP 6.6.1, and is in the meta-GGA r²SCAN unless it's under another method's name. The cell has 64 sites, on the lattice of r²SCAN in our DFT code, with a shifted 2×2×2 k-mesh, a cutoff of 500 eV and the PAW files Ga_d_GW, P_GW and Si. Each run began with a rough one in PBEsol. The form and spin that it starts from were the lowest at this charge in HSE06, in a search of many sites, shapes and spins in our DFT code, on an earlier build, in which this charge is stable for some Fermi levels. That leaves out states whose carrier spreads into the host's bands. Such a search misses a lower form in about 4% of cases. r²SCAN relaxed that start, and moved the light atom (Si#1) by ±0.02 Å along three axes. The other force constants began as the perfect supercell's in r²SCAN, with guessed springs for new bonds. Those that a local mode needs were then calculated, by further moves along it, until at least 95% of it lay along calculated moves. That analysis is by our own code. To compare methods, r²SCAN, the screened hybrid HSE06 and the GGAs PBEsol and RPBE were each set to relax the defect in a cell of 64 sites with one k-point, and to move it there along the highest of those modes, up to three (only the highest of a degenerate set), allowing for a small change in their shape. All keep that one lattice. Each method's own would change its values. There is no dispersion term, spin–orbit coupling, temperature or zero-point expansion of the lattice.", "lab_check": "For modes of heavier atoms, r²SCAN passed a check against 45 measured lines in semiconductors, with none in an oxide. It found no mode for one. Its harmonic values of the rest were 2.0% off on average and 9% at worst, and its changes between defects in one host were 8% off, with the right sign in 269 of the 270 that were over 3%. HSE06 was about 2% off, and PBEsol and RPBE 3 to 4% too low. Over both H and heavier atoms, 45 isotope shifts were 4.6% off. Most of the measured lines were read in abstracts, reviews and tables, and no mode in a gap of the host's bands was among them.", "known_error": "No larger cell was tried in this host. In silicon, a cell of this size with this k-mesh mostly gave wavenumbers up to 3% lower than one of 216 sites, and another structure for H beside Pt or Ag. Harder PAW files at 950 eV changed 115 defects' modes by 0.5% on average and 7% at most. Moving every atom changed three defects' by at most 0.2%. A mode near a band's edge can count as local in one cell and not in another, and one can be missed if it's weakly localised, above all in a gap, or if it lies mostly on a displaced neighbour. Under 1,000 cm⁻¹ HSE06's values, which come from its forces, are now and then rough. ", "definitions": "A local mode here lies outside the perfect crystal's phonon bands (over 1% above their top, or in a gap and 2.5% clear of them), and has at least 30% of its kinetic energy on the light atoms and their neighbours. The defect's other atoms may have modes of their own, which are given apart, and only where they were calculated and lie over 2% above the bands. The point group is that of the atoms within about 3 Å of the defect, to 0.05 Å. Modes that it makes degenerate are given as one, at their mean, since the cell's shape and its k-points can split them, and can lower the point group too. Wavenumbers are harmonic unless they're called anharmonic, and are for each element's commonest isotope. Whether a mode shows in infrared absorption or Raman scattering isn't calculated. A light atom's force constants and own wavenumbers are with every other atom held, along its three principal axes, and aren't lines of a spectrum. Its quartiles are those of the wavenumbers among which its kinetic energy along that axis is shared once all atoms move. Inside the host's bands these are rough, since they rest mostly on the perfect crystal's force constants, and are no sharp lines. A small v is a vacancy.", "notes": ["In the search another spin lay within about 0.1 eV, so its spin is undecided.", "In r²SCAN an empty level lies only 0.22 eV above a filled one of the same spin, which can soften its modes too much."], "structure_in_r²SCAN": {"shape": "One Si lies on a 4-fold site of Ga, with 4 P at 2.24 to 2.30 Å. A 4-fold site of Ga is empty, 3.83 Å from the Si.", "point_group": "Cs", "atoms_Å": {"Si#1": "0.000 0.000 0.000", "P#2": "1.349 -1.350 -1.180", "P#3": "-1.352 1.353 -1.276", "P#4": "-1.327 -1.299 1.356", "P#5": "1.299 1.328 1.356", "Ga#6": "-0.003 -2.661 -2.626", "Ga#7": "2.659 0.003 -2.626", "P#8": "4.032 -4.032 -1.243", "P#9": "4.013 -1.439 1.331", "P#10": "1.440 -4.013 1.331"}, "largest_force_left_eV/Å": 0.006}, "electrons_in_r²SCAN": {"net_spin_μB": 2, "moments_in_the_atoms'_spheres_μB": {"P#2": 0.11, "P#8": 0.22, "P#9": 0.21, "P#10": 0.21}, "least_gap_within_one_spin_at_the_k_point_eV": 0.22, "energies_of_other_net_spins_above_it_unrelaxed_with_64_sites_and_one_k_point_eV": {"0 μB, with every electron paired (opposed spins weren't tried, and may lie lower)": 0.32, "4 μB": 2.37}}, "top_of_the_host's_phonon_bands_in_r²SCAN": "398 cm⁻¹, from the force constants of a perfect cell of 216 sites. Those lack the long-range field of the longest longitudinal optical waves, which may lie higher, or in a gap. Without that field a gap among the optical bands can also close, and a mode in it then isn't listed.", "local_modes": [{"r²SCAN_wavenumber_cm⁻¹": 462, "degeneracy": 1, "lies": "16% above the host's phonon bands", "motion": "It mainly stretches P#2–Si#1.", "shares_of_its_kinetic_energy": {"Si#1": 0.58, "P#2": 0.31, "P#3": 0.06}, "moves_for_a_longest_of_1": {"Si#1": "-0.67 0.67 0.33", "P#2": "0.40 -0.40 -0.41", "P#3": "0.19 -0.19 0.11", "P#4": "0.13 -0.04 -0.08", "P#5": "0.04 -0.13 -0.08"}, "changes_of_bonds_with_those_moves": {"Si#1–P#2": 1.67, "Si#1–P#3": -0.89, "Si#1–P#4": -0.3, "Si#1–P#5": -0.3}, "direction_of_Si#1's_move": "16° from a ⟨111⟩ direction", "isotopes_in_r²SCAN": [{"change": "³⁰Si in place of ²⁸Si at Si#1", "wavenumber_cm⁻¹": 454, "shift_cm⁻¹": -8.9}], "by_method_with_64_sites_and_one_k_point_cm⁻¹": {"r²SCAN": 479, "HSE06": 490, "PBEsol": 459, "RPBE": 469}, "methods'_range_as_%_of_their_mean": 6.6}, {"r²SCAN_wavenumber_cm⁻¹": 443, "degeneracy": 1, "lies": "11% above the host's phonon bands", "shares_of_its_kinetic_energy": {"Si#1": 0.54, "P#5": 0.2, "P#4": 0.19}, "moves_for_a_longest_of_1": {"Si#1": "-0.71 -0.70 -0.01", "P#2": "0.11 0.11 0.00", "P#3": "0.11 0.10 0.00", "P#4": "0.38 0.34 -0.24", "P#5": "0.34 0.38 0.26"}, "changes_of_bonds_with_those_moves": {"Si#1–P#4": -1.35, "Si#1–P#5": 1.38}, "direction_of_Si#1's_move": "1° from a ⟨110⟩ direction", "isotopes_in_r²SCAN": [{"change": "³⁰Si in place of ²⁸Si at Si#1", "wavenumber_cm⁻¹": 435, "shift_cm⁻¹": -7.9}], "by_method_with_64_sites_and_one_k_point_cm⁻¹": {"r²SCAN": 436, "HSE06": 451, "PBEsol": 431, "RPBE": 438}, "methods'_range_as_%_of_their_mean": 4.7}, {"r²SCAN_wavenumber_cm⁻¹": 437, "degeneracy": 1, "lies": "10% above the host's phonon bands", "shares_of_its_kinetic_energy": {"Si#1": 0.52, "P#3": 0.21, "P#4": 0.11, "P#5": 0.1}, "moves_for_a_longest_of_1": {"Si#1": "0.23 -0.25 0.94", "P#2": "0.07 -0.06 -0.11", "P#3": "-0.33 0.33 -0.38", "P#4": "0.17 0.20 -0.35", "P#5": "-0.19 -0.16 -0.34"}, "changes_of_bonds_with_those_moves": {"Si#1–P#2": 0.34, "Si#1–P#3": 1.41, "Si#1–P#4": -0.98, "Si#1–P#5": -0.94}, "direction_of_Si#1's_move": "20° from a ⟨100⟩ direction", "isotopes_in_r²SCAN": [{"change": "³⁰Si in place of ²⁸Si at Si#1", "wavenumber_cm⁻¹": 430, "shift_cm⁻¹": -7.5}], "by_method_with_64_sites_and_one_k_point_cm⁻¹": {"r²SCAN": 439, "HSE06": 450, "PBEsol": 426, "RPBE": 436}, "methods'_range_as_%_of_their_mean": 5.6}, {"r²SCAN_wavenumber_cm⁻¹": 276, "degeneracy": 1, "lies": "in the gap between the host's phonon bands, from 255 to 329 cm⁻¹", "motion": "It's mostly a motion of other atoms, with under a tenth of its kinetic energy on Si#1.", "shares_of_its_kinetic_energy": {"P#2": 0.4, "Ga#7": 0.13, "Ga#6": 0.11, "Si#1": 0.07, "P#3": 0.06, "P#9": 0.02}, "moves_for_a_longest_of_1": {"Si#1": "-0.32 0.32 0.08", "P#2": "0.22 -0.24 0.95", "P#3": "-0.21 0.21 -0.25", "P#4": "-0.15 0.10 0.10", "P#5": "-0.09 0.14 0.09", "Ga#6": "-0.21 -0.14 -0.25", "Ga#7": "0.15 0.22 -0.27", "P#8": "-0.02 0.02 -0.05", "P#9": "0.11 0.19 0.07", "P#10": "-0.17 -0.09 0.04"}, "changes_of_bonds_with_those_moves": {"Si#1–P#2": 0.2}, "isotopes_in_r²SCAN": [{"change": "³⁰Si in place of ²⁸Si at Si#1", "wavenumber_cm⁻¹": 275, "shift_cm⁻¹": -0.7}]}], "light_atoms_in_r²SCAN": [{"atom": "Si#1", "neighbours_Å": {"P#2": 2.244, "P#3": 2.299, "P#4": 2.3, "P#5": 2.3}, "principal_axes": [{"axis": "-0.68 0.68 0.26", "force_constant_eV/Å²": 14.5, "own_wavenumber_cm⁻¹": 375, "quartiles_cm⁻¹": [180, 460, 460]}, {"axis": "0.71 0.71 0.00", "force_constant_eV/Å²": 13.3, "own_wavenumber_cm⁻¹": 359, "quartiles_cm⁻¹": [240, 440, 440]}, {"axis": "0.19 -0.18 0.96", "force_constant_eV/Å²": 12.6, "own_wavenumber_cm⁻¹": 350, "quartiles_cm⁻¹": [220, 440, 440]}]}], "bonds_by_method_with_64_sites_and_one_k_point_Å": {"mean from Si#1 to P#2, P#3, P#4 and P#5": {"r²SCAN": 2.286, "HSE06": 2.281, "PBEsol": 2.296, "RPBE": 2.287}}, "host_crystal": {"primitive_cell_Å": ["2.7260 -2.7260 0.0000", "-2.7260 0.0000 -2.7260", "2.7260 2.7260 0.0000"], "supercell_matrices": {"64 sites": [[-2, -4, -2], [-2, 0, 2], [-2, 0, -2]]}}, "run_times": ["r²SCAN relaxation, force constants and local modes, in VASP, in the small cell, on a 2×2×2 k-mesh (63 atoms): 7,633 s on 32 vCPUs (AMD EPYC).", "r²SCAN relaxation and displacements, in VASP, in the small cell (63 atoms): 1,679 s on 16 vCPUs (Intel Xeon).", "HSE06 relaxation and displacements, in VASP, in the small cell (63 atoms): 3,394 s on 32 vCPUs (Intel Xeon).", "PBEsol relaxation and displacements, in VASP, in the small cell (63 atoms): 600 s on 16 vCPUs (AMD EPYC).", "RPBE relaxation and displacements, in VASP, in the small cell (63 atoms): 662 s on 16 vCPUs (AMD EPYC).", "r²SCAN single point at another spin, in VASP, in the small cell, 2 runs (63 atoms): 204 to 221 s each on 16 vCPUs (AMD EPYC)."]}